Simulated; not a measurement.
{"reaction": "ScCp2Cl + SiCl3 → ScCp2 + SiCl4", "what": "Abstraction in the gas: SiCl3 takes Cl from Sc.", "abbreviations": {"Cp": "cyclopentadienyl, C5H5"}, "about": "One reaction of two uncharged molecules in the gas. The first is a precursor for atomic layer or chemical vapour deposition, a fragment of one or the product of its earlier exchanges, and the other a co-reactant, etchant, by-product or radical that it may meet. Such reactions run where doses overlap, and are only analogues of those on a surface. The reaction was listed by rule, so the same pair may react faster in another way, and its molecules may never have been made. Each is taken as a monomer, though some, such as BH3 and many of Al's, dimerise. Formulas show which atoms are joined, and no multiple bonds.", "method": {"program": "PySCF 2.15.1, in Gaussian basis sets with density fitting. Elements beyond Kr have scalar-relativistic core potentials, and lighter ones no relativity.", "search": "The learned potential OrbMol-v2 searched each molecule's shapes, conformers and spins. It sought the path from random guesses with the bonds half made, and by drawing the free molecules together, and followed each saddle down on both sides. Isomers of one complex are taken to interconvert freely.", "structures": "The lowest few forms of each molecule and the lowest path's saddles were relaxed in ωB97X-D3(BJ), in def2-TZVP with def2-SVP on C and H. So were that path's intermediates, and the reactants' complex and the deepest one where the potential binds them by over 34 kJ/mol, in one whole spin. That functional also gave the harmonic vibrations (by finite differences), the dipoles, the Mayer bond orders and the Hirshfeld charges, whose free atoms are spherical, spin-restricted Hartree–Fock ones.", "energies": "Single points on those structures in def2-TZVPD, with no counterpoise correction. ωB97M-V is the main method, and each molecule has the spin that is lowest in it. Open shells are unrestricted, and so is a singlet saddle, pair's complex or molecule with a partly filled d shell, where ωB97X-D3(BJ) finds that lower. Those states were tested for stability only in that functional, from which the others start. The d⁰ molecules of Cr, Ru and Os were tested too, unless a doubt says otherwise, but are taken as open shells only where all four functionals prefer that by 8 kJ/mol or more, since exact exchange favours it. Other singlet molecules are restricted and untested. r²SCAN has no exact exchange, and usually puts barriers too low. Spin–orbit coupling is left out, but for the levels of free O, OH and halogen atoms, which are from separate first-order PBE0 runs in our DFT code.", "thermal_terms": "Ideal gases at 1 bar, of rigid rotors with unscaled harmonic vibrations, each in one conformer. The entropy of modes under about 100 cm⁻¹ is damped by Grimme's formula. All the methods share these terms."}, "known_errors": ["Against measurements on small molecules, ωB97M-V missed three of our five marks. Its reaction enthalpies are off by 7 kJ/mol on average (8%) in 27 cases with no transition metal, which passed, and by 20 (24%) in 14 with one, which missed. Its 16 rates of abstraction are off threefold on average, which passed. Its 12 other rates are off twentyfold, and their changes between like cases by 106%, which missed. The worst are its only two of transition metals: Ti(NMe2)4 with NH3 is ten million times too slow, for no known reason, and Fe(CO)4 with H2, which changes spin, 20,000 times too fast. Its 20 activation energies are off by 7 kJ/mol (42%), which missed. In that order CCSD(T), which lacks that Ti case, is off by 6%, 16%, elevenfold, eightfold and 21%. Four more cases have no calculated rate. Nearly all the rates are of silanes and germanes, and none is of Mo, W, Ru, Rh or Ir, nor of an exchange between centres, a silylation, an addition to an oxo or a transfer of O.", "In 47 random cases with a rate, most of them small, a separate search from other random starts gave one over ten times higher in 1 (2%), by 300,000 times, and over ten times lower in 2.", "DFT refines only the potential's lowest saddle for a stage, unless that fails. "], "molecules": {"ScCp2Cl": {"spin": "singlet", "reacting_bonds": ["Sc–Cl 2.37 Å, order 1.00"], "charges_e": ["Sc +0.44"], "dipole_D": 3.62, "symmetry_number": 1}, "SiCl3": {"spin": "doublet", "dipole_D": 0.59, "symmetry_number": 3}, "ScCp2": {"spin": "doublet", "charges_e": ["Sc +0.34"], "dipole_D": 0.02, "symmetry_number": 10}, "SiCl4": {"spin": "singlet", "reacting_bonds": ["Si–Cl 2.02 Å, order 1.25"], "charges_e": ["Si +0.34"], "dipole_D": 0.01, "symmetry_number": 12}}, "reaction_enthalpy_at_298_K_kJ_mol": {"ωB97M-V": 16.3, "PW6B95-D3(BJ)": 34.7, "PBE0-D3(BJ)": 31.9, "r²SCAN-D4": 45.0, "range": "28.7 kJ/mol, 90% of their mean size", "signs": "agree"}, "of_which_zero_point_kJ_mol": -5.4, "ωB97M-V_reaction_free_energy_at_1_bar_kJ_mol": {"100 °C": 23.5, "200 °C": 26.0, "300 °C": 28.5, "400 °C": 31.1}, "doubts": ["Some of these results are doubtful; see the notes after them."], "notes_on_the_results": {"doubts": ["Its highest saddle lies below the free reactants in electronic energy, where transition-state theory overstates the rate. No barrier was sought on the way into the complex before it."]}, "run_times": ["search over shapes, conformers and spins, with the learned potential OrbMol-v2, 4 runs (4 to 22 atoms): 10 to 123 s each on 4 vCPUs (AMD EPYC, Intel Xeon).", "ωB97X-D3(BJ) relaxations and vibrations, and single points in four functionals, in PySCF, 3 runs (5 to 22 atoms): 105 to 3,930 s each on 8 vCPUs (AMD EPYC).", "ωB97X-D3(BJ) relaxations and vibrations, and single points in four functionals, in PySCF (4 atoms): 217 s on 4 vCPUs (AMD EPYC).", "search for a reaction's path, with the learned potential OrbMol-v2, 2 runs (26 atoms): 1,374 to 1,673 s each on 16 vCPUs (AMD EPYC).", "ωB97X-D3(BJ) saddle search and vibrations, and single points in four functionals, in PySCF (26 atoms): 11,452 s on 16 vCPUs (Intel Xeon).", "ωB97X-D3(BJ) relaxation of a complex, its vibrations, and single points in four functionals, in PySCF (26 atoms): 8,775 s on 16 vCPUs (AMD EPYC)."]}